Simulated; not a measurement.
{"material": "P-62m Pd₂Si(10-10) on I4₁/amd YVO₄(100)", "family": "metals on semiconductors and insulators", "design": {"substrate": "YVO4", "film": "Pd2Si", "fit": 1}, "method": "One abrupt interface between two stoichiometric slabs in vacuum, at 0 K, with the film strained to the substrate. Indices are on the axes of each space group's standard setting. Each crystal was relaxed beforehand in r²SCAN+rVV10 in VASP. The learned potential PET-MAD ranked its faces and endings, and with D3 chose the arrangement, and but for magnetic metals and some other magnets set the film's thinning and inner displacements and each slab's far face, which DFT holds as they are. r²SCAN+rVV10 in our DFT code (PAW, 480 eV, dipole correction) relaxed up to 6 Å on each side of the interface, and the same atoms of each slab alone, for up to three pairs of endings. The values are those of the pair with the highest work of separation less the cost of its two cuts, which is the potential's less what the bare slabs gain in DFT. That pair's bare film is then compared, by its shape, with a table, made once beforehand, of the substrates that this library's calculations relaxed for the same cut of its face. Here the most like of them lies clearly above the lowest in a cell that tiles this one, of those with no more paired anions. So the film is also started from that lowest slab, strained to fit, and relaxed and run in the same way as the search's. It ends 0.26 J/m² lower, so the work of separation, the film's bare levels and the dipole are that film's. Band edges are those of the unstrained bulk crystals in HSE06, plus any spin–orbit shift, lined up by the atoms' potentials in each slab's middle, and followed to the interface along any field there. The spin–orbit shifts of YVO₄ are from r²SCAN in VASP.", "check_against_measurements": {"summary": "The barriers were compared with published measurements on 249 pairs, whatever face was measured and with a pair's two barriers related by its measured gap, and were 0.45 eV off for electrons and 0.53 for holes (root mean square), with the largest misses on wide gaps. Their differences between two substrates under one metal beat predicting none, though for electrons only narrowly without the gaps of over 5 eV, but those between two metals on one substrate didn't: they were 0.44 eV off against 0.38, though 70% of those measured at 0.2 eV or more had the right sign. The works were compared with those of 62 pairs, mostly from liquid drops on ceramics or glass and then raised by 28% (the median by which the solid metals' calculated surface energies exceed their liquids' measured surface tensions), and were 0.76 J/m² too high on average, most of all on nitrides, SiC and diamond, and their differences were worse than predicting none (1.04 against 0.54 J/m²). The dipole is unchecked. Where two metals' barriers were calculated to differ by 0.65 eV or more, the measured difference was typically a third of that, so a ranking of metals is the calculation's, and may not hold in real contacts. The 25 electron barriers that were calculated at 0.6 eV or less, with 1.5 eV or more for holes, were 0.5 eV too low on average. About a fifth of the library was added after this comparison: most of its magnets, ordered alloys and semimetals, every crystal of over 24 atoms, and those with Pr, Nd or a noble gas. Eleven electron barriers with those metals, seven of them Cr's, were then 0.77 eV off, or 0.43 without Cr on BN, which was 2.2 eV too low. Three more were stopped unfinished.", "properties": {"electron barrier": {"bar": "missed, with an error in a change of substrate of 0.63 eV, against a bar of 0.40 and 1.31 for predicting no change", "least_change_taken_as_resolved": "0.65 eV"}, "hole barrier": {"bar": "missed, with an error in a change of substrate of 0.80 eV, against a bar of 0.40 and 1.71 for predicting no change", "least_change_taken_as_resolved": "0.8 eV"}}, "failed": {"a barrier's change between two metals on one substrate": "an error of 0.44 eV, against a bar of 0.40 and 0.38 for predicting no change", "work of separation": "an error in a change of 1.04 J/m², against a bar of 0.45 and 0.54 for predicting no change"}}, "known_limit": "Against measurements of liquid metals on crystals with a gap, this method's works of separation did worse than predicting no change. They are those of ideal, clean faces, and can be many times the measured ones, above all on diamond, SiC and nitrides. Our DFT code often warns that a k-mesh, which is shifted off Γ, lacks the crystal's symmetry. For 107 bulk crystals with that warning, the HSE06 gaps were within 0.1 eV of VASP's. Its effect on the slabs is untested.", "warnings": ["Nothing tests how far the two crystals would react in time, or whether this interface could be grown. Other faces, endings or oxygen contents can give very different values."], "caution": "Some of these results are doubtful; see the notes after them.", "substrate": {"formula": "YVO4", "space_group": "I4_1/amd", "lattice_lengths_A": [7.104, 7.104, 6.284], "face": "(100)", "cells_in_the_ending": 1, "outer_planes_before_relaxing": "O₂, Y₂V₂O₄ at 1.3 Å, O₂ at 2.6 Å", "on_the_relaxed_bare_face": "each element's outermost atom lies at a depth of 0.0 Å for O, 1.2 Å for V and 1.3 Å for Y", "hse06_gap_eV": 4.45, "r2scan_rvv10_gap_without_spin_orbit_coupling_eV": 3.3, "spin_orbit_coupling_included": true, "bare_ionisation_energy_eV": 8.65, "bare_electron_affinity_eV": 4.2}, "film": {"formula": "Pd2Si", "space_group": "P-62m", "lattice_lengths_A": [6.466, 6.466, 3.492], "face": "(10-10)", "cells_in_the_ending": 1, "outer_planes_before_relaxing": "Pd, Si at 0.4 Å, Pd at 0.7 Å, Pd at 1.9 Å", "on_the_relaxed_bare_face": "each element's outermost atom lies at a depth of 0.0 Å for Pd and 0.3 Å for Si", "note": "The lattice lengths are the unstrained crystal's, and the bare levels the strained film's.", "bare_work_function_eV": 4.8}, "fit": "2 cells of Pd₂Si(10-10) on 1 of YVO₄(100), with [1-210] along [001], in 44.6 Å² and 126 atoms; the film is strained by +1.7% and −2.8% in the plane and +0.9% along its normal", "values": {"electron_barrier_eV": 0.33, "hole_barrier_eV": 4.13, "work_of_separation_J_per_m2": 1.11, "shortest_distance_across_A": 1.71, "interface_dipole_eV": 0.28}, "standard_errors": {"electron_barrier_eV": 0.2, "hole_barrier_eV": 0.2, "interface_dipole_eV": 0.2}, "definitions": {"electron_barrier_eV": "The substrate's conduction edge less the Fermi level.", "hole_barrier_eV": "The Fermi level less the substrate's valence edge.", "work_of_separation_J_per_m2": "The energy to part the interface into two relaxed slabs, with the film still strained.", "shortest_distance_across_A": "The shortest distance between an atom of the substrate and one of the film.", "interface_dipole_eV": "How far joining raises the film's levels against the substrate's, from where a common vacuum level puts them.", "standard_errors": "Rough allowances for tied endings, a field in a slab, charge in r²SCAN's bands or a semimetal's gap on the k-mesh. They aren't statistical, and leave out the method's own error."}, "search": ["the learned potential PET-MAD, with D3's dispersion, relaxed 30 placings of 3 pairs of endings, and has a work of separation of 1.08 J/m² for this one, against its own bare slabs", "YVO₄ ends, before relaxing and in one cell of its face, in O₂, Y₂V₂O₄ at 1.3 Å, O₂ at 2.6 Å", "Pd₂Si ends, before relaxing and in one cell of its face, in Pd, Si at 0.4 Å, Pd at 0.7 Å, Pd at 1.9 Å"], "other_endings": ["with Pd₂Si ending in Pd, Si at 0.3 Å, Pd at 0.7 Å, Pd₂Si at 2.2 Å, the search's own cells rank 0.30 J/m² behind in the same DFT, and that pair was taken no further", "with Pd₂Si ending in Pd₂Si, Pd at 1.5 Å, Si at 1.9 Å, Pd at 2.2 Å, the search's own cells rank 0.34 J/m² behind in the same DFT, and that pair was taken no further"], "bonding": "shortest distance across 1.71 Å (Si–O, the film's atom first); contacts within 1.17 times their covalent radii and 0.7 Å of both atoms' shortest: Si–O 4.5 per nm² at 1.71–1.74 Å, Pd–Y 6.7 per nm² at 3.45–3.58 Å", "structure": {"cell_A": [[6.284, 0.0, 0.0], [0.0, 7.104, 0.0], [0.0, 0.0, 50.4]], "symbols": "O O Y Y V V O O O O O O O O Y Y V V O O O O O O O O Y Y V V O O O O O O O O Y Y V V O O O O O O O O Y Y V V O O O O O O O O Y Y V V O O O O O O Pd Pd Si Pd Si Pd Pd Si Pd Pd Pd Si Pd Si Pd Pd Si Pd Pd Pd Si Pd Si Pd Pd Si Pd Pd Pd Si Pd Si Pd Pd Si Pd Pd Pd Si Pd Si Pd Pd Si Pd Pd Pd Si Pd Si Pd Pd Si Pd", "substrate_atoms": 72, "positions_from_the_learned_potential_A": [[5.12, 3.55, 6.66], [5.88, 0.0, 6.66], [1.53, 7.1, 7.99], [3.18, 3.55, 7.99], [6.28, 3.55, 7.85], [4.73, 7.1, 7.85], [1.14, 2.25, 7.8], [3.58, 1.3, 7.8], [1.14, 4.85, 7.79], [3.58, 5.8, 7.79], [5.78, 7.1, 9.23], [5.22, 3.55, 9.23], [2.04, 7.1, 10.17], [2.68, 3.55, 10.16], [4.73, 3.55, 11.45], [6.27, 7.1, 11.45], [3.14, 7.1, 11.48], [1.58, 3.55, 11.48], [4.23, 5.8, 11.48], [0.48, 4.86, 11.48], [4.23, 1.31, 11.48], [0.49, 2.24, 11.48], [2.67, 3.55, 12.78], [2.05, 0.0, 12.78], [5.19, 3.55, 13.71], [5.81, 0.0, 13.71], [1.57, 0.0, 15.02], [3.14, 3.55, 15.02], [0.0, 3.55, 15.02], [4.71, 0.0, 15.02], [1.09, 2.24, 15.02], [3.62, 1.31, 15.02], [1.09, 4.87, 15.02], [3.62, 5.79, 15.02], [5.81, 0.0, 16.33], [5.19, 3.55, 16.33], [2.05, 0.0, 17.26], [2.67, 3.55, 17.26], [4.71, 3.55, 18.57], [0.0, 0.0, 18.57], [3.14, 0.0, 18.57], [1.57, 3.55, 18.57], [4.24, 5.79, 18.57], [0.48, 4.87, 18.57], [4.24, 1.31, 18.57], [0.48, 2.24, 18.57], [2.67, 3.55, 19.88], [2.05, 0.0, 19.88], [5.19, 3.55, 20.81], [5.81, 0.0, 20.81], [1.57, 7.1, 22.05], [3.13, 3.55, 22.06], [6.28, 3.55, 22.12], [4.71, 0.0, 22.1], [1.09, 2.25, 22.14], [3.61, 1.31, 22.13], [1.08, 4.86, 22.16], [3.62, 5.79, 22.15], [5.82, 0.03, 23.42], [5.18, 3.52, 23.46], [2.02, 0.05, 24.38], [2.65, 3.52, 24.39], [4.72, 3.55, 25.64], [6.27, 0.01, 25.56], [3.17, 7.08, 25.62], [1.55, 3.56, 25.67], [4.26, 5.78, 25.56], [0.48, 4.88, 25.64], [4.24, 1.3, 25.64], [0.45, 2.25, 25.83], [2.76, 3.49, 27.0], [2.08, 6.91, 27.02], [5.21, 1.35, 43.37], [1.12, 3.12, 43.74], [2.71, 1.34, 43.64], [3.46, 3.12, 42.2], [5.84, 3.12, 41.87], [1.38, 1.34, 41.46], [4.39, 1.34, 40.24], [2.59, 3.12, 39.95], [0.24, 3.12, 39.58], [1.91, 1.34, 38.07], [4.06, 3.12, 38.07], [5.71, 1.35, 38.07], [0.25, 3.12, 36.58], [2.59, 3.12, 36.18], [4.44, 1.35, 35.86], [1.3, 1.35, 34.64], [5.73, 3.13, 34.32], [3.39, 3.12, 33.91], [5.07, 1.35, 32.52], [0.93, 3.13, 32.39], [2.57, 1.35, 32.45], [3.46, 3.11, 31.0], [5.76, 3.34, 30.52], [1.44, 1.36, 30.12], [4.22, 1.3, 29.0], [2.56, 3.18, 28.69], [0.03, 2.98, 28.34], [5.21, 4.9, 43.37], [1.12, 6.67, 43.74], [2.71, 4.9, 43.64], [3.46, 6.67, 42.2], [5.84, 6.67, 41.87], [1.38, 4.89, 41.46], [4.39, 4.9, 40.24], [2.59, 6.68, 39.95], [0.24, 6.67, 39.58], [1.91, 4.89, 38.07], [4.06, 6.67, 38.07], [5.71, 4.9, 38.07], [0.25, 6.68, 36.58], [2.59, 6.68, 36.18], [4.44, 4.9, 35.86], [1.3, 4.9, 34.64], [5.73, 6.68, 34.32], [3.39, 6.67, 33.91], [5.08, 4.9, 32.48], [0.93, 6.66, 32.4], [2.58, 4.88, 32.44], [3.41, 6.67, 31.04], [5.7, 6.95, 30.62], [1.45, 4.85, 30.07], [4.3, 4.93, 29.05], [2.52, 6.71, 28.71], [0.05, 6.64, 28.47]], "relaxed_positions_A": [[5.12, 3.55, 6.66], [5.88, 0.0, 6.66], [1.53, 7.1, 7.99], [3.18, 3.55, 7.99], [6.28, 3.55, 7.85], [4.73, 7.1, 7.85], [1.14, 2.25, 7.8], [3.58, 1.3, 7.8], [1.14, 4.85, 7.79], [3.58, 5.8, 7.79], [5.78, 7.1, 9.23], [5.22, 3.55, 9.23], [2.04, 7.1, 10.17], [2.68, 3.55, 10.16], [4.73, 3.55, 11.45], [6.27, 7.1, 11.45], [3.14, 7.1, 11.48], [1.58, 3.55, 11.48], [4.23, 5.8, 11.48], [0.48, 4.86, 11.48], [4.23, 1.31, 11.48], [0.49, 2.24, 11.48], [2.67, 3.55, 12.78], [2.05, 0.0, 12.78], [5.19, 3.55, 13.71], [5.81, 0.0, 13.71], [1.57, 0.0, 15.02], [3.14, 3.55, 15.02], [0.0, 3.55, 15.02], [4.71, 0.0, 15.02], [1.09, 2.24, 15.02], [3.62, 1.31, 15.02], [1.09, 4.87, 15.02], [3.62, 5.79, 15.02], [5.81, 0.0, 16.33], [5.19, 3.55, 16.33], [2.05, 0.0, 17.26], [2.67, 3.55, 17.26], [4.71, 3.55, 18.57], [0.0, 0.0, 18.57], [3.14, 0.0, 18.57], [1.57, 3.55, 18.57], [4.24, 5.79, 18.57], [0.48, 4.87, 18.57], [4.24, 1.31, 18.57], [0.48, 2.24, 18.57], [2.67, 3.55, 19.88], [2.05, 0.0, 19.88], [5.19, 3.55, 20.81], [5.81, 0.0, 20.81], [1.56, 7.07, 22.11], [3.14, 3.51, 22.1], [6.28, 3.51, 22.12], [4.71, -0.04, 22.12], [1.09, 2.2, 22.1], [3.61, 1.27, 22.14], [1.09, 4.83, 22.16], [3.61, 5.76, 22.12], [5.77, -0.06, 23.46], [5.18, 3.47, 23.44], [2.0, -0.13, 24.38], [2.68, 3.37, 24.33], [4.71, 3.36, 25.63], [6.22, -0.2, 25.68], [3.12, 6.9, 25.65], [1.5, 3.36, 25.57], [4.22, 5.59, 25.66], [0.42, 4.67, 25.62], [4.21, 1.12, 25.81], [0.41, 2.05, 25.64], [2.65, 3.32, 26.93], [1.93, 6.79, 26.99], [5.18, 1.37, 43.29], [1.09, 3.15, 43.66], [2.68, 1.37, 43.57], [3.43, 3.15, 42.13], [5.81, 3.15, 41.79], [1.36, 1.37, 41.39], [4.36, 1.37, 40.16], [2.56, 3.15, 39.87], [0.21, 3.15, 39.5], [1.88, 1.36, 38.0], [4.03, 3.14, 38.0], [5.68, 1.37, 38.0], [0.22, 3.15, 36.51], [2.56, 3.15, 36.11], [4.41, 1.38, 35.78], [1.27, 1.38, 34.57], [5.7, 3.15, 34.24], [3.37, 3.15, 33.84], [5.12, 1.37, 32.7], [0.94, 3.15, 32.19], [2.63, 1.37, 32.36], [3.89, 3.15, 30.84], [5.72, 4.84, 30.45], [1.8, 1.45, 30.04], [4.21, 1.3, 28.56], [2.61, 3.17, 28.63], [-0.0, 3.17, 28.84], [5.18, 4.92, 43.29], [1.09, 6.7, 43.66], [2.68, 4.92, 43.57], [3.43, 6.7, 42.13], [5.81, 6.7, 41.79], [1.36, 4.92, 41.39], [4.36, 4.92, 40.16], [2.56, 6.7, 39.87], [0.21, 6.7, 39.5], [1.88, 4.92, 38.0], [4.03, 6.7, 38.0], [5.68, 4.92, 38.0], [0.22, 6.7, 36.51], [2.56, 6.7, 36.11], [4.41, 4.93, 35.78], [1.27, 4.93, 34.57], [5.7, 6.7, 34.24], [3.37, 6.7, 33.84], [5.11, 4.93, 32.7], [0.95, 6.7, 32.16], [2.63, 4.93, 32.36], [3.8, 6.72, 30.9], [5.71, 8.57, 30.43], [1.81, 4.87, 30.05], [4.21, 5.04, 28.6], [2.43, 6.72, 28.66], [0.01, 6.71, 29.14]], "largest_force_eV_per_A": 0.034}, "notes_on_the_results": {"warnings": ["The Fermi level has reached r²SCAN's own conduction band, whose carriers hold it back, so the barriers are less sure. The edges are read just behind the relaxed atoms.", "The joined cell has rearranged, moving an atom of Si in Pd₂Si by 1.9 Å, and another search could end elsewhere.", "Alone, the slab of Pd₂Si has rearranged, moving an atom of Si by 1.8 Å. Its bare levels are that slab's, and the work is measured against it.", "The joined cell is the search's own, and wasn't started again from the lower bare film, so it may not be the lowest. A lower one would have a higher work, and could have another line-up and dipole.", "The comparison with measurements had each search's own bare slabs and joined cell, so it doesn't test a work that is found this way."]}, "run_times": ["structure search with the learned potential PET-MAD and D3 (126 atoms): 255 s on 16 vCPUs (AMD EPYC).", "r²SCAN+rVV10 potentials and edges of a bulk crystal in our DFT code (12 atoms): 9 s on 16 vCPUs (AMD EPYC).", "HSE06 band edges of a bulk crystal in our DFT code (12 atoms): 21 s on 16 vCPUs (Intel Xeon).", "r²SCAN+rVV10 relaxation of a slab in our DFT code, 7 runs (54 to 126 atoms): 69 to 1,142 s each on 16 vCPUs (Intel Xeon).", "r²SCAN+rVV10 single point of a slab in our DFT code, 7 runs (54 to 126 atoms): 93 to 464 s each on 16 vCPUs (Intel Xeon).", "r²SCAN+rVV10 relaxation of the film that starts from the table's slab in our DFT code (54 atoms): 110 s on 16 vCPUs (Intel Xeon).", "r²SCAN+rVV10 single point of the film that starts from the table's slab in our DFT code (54 atoms): 181 s on 16 vCPUs (Intel Xeon).", "HSE06 band edges of YVO₄, at listed points and over the zone, in our DFT code (12 atoms): 17 s on 16 vCPUs (AMD EPYC)."]}